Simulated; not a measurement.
{"property": "nucleation of a metal on a surface: a small cluster, flat against heaped", "metal": "Bi", "atoms": 6, "substrate": "bare TiC(100)", "series": ["Bi clusters on bare TiC(100), by the number of atoms", "Clusters of 6 atoms on bare TiC(100), by the metal", "Clusters of 6 Bi atoms, by the substrate"], "slab": "The slab was cut from the bulk crystal, with 4 atomic layers. The lowest 2 are held at the bulk's places. Its cell has 104 atoms. ", "method": "Plane-wave PAW DFT, with a dipole correction, a 3×3 k-mesh and 0.15 eV of Gaussian smearing, from which the energies are extrapolated to none. r²SCAN+rVV10 (cutoff 450 eV) chose the structures. RPBE (420 eV) and PBEsol (420 eV) relaxed those again wherever they give a value, with no wider search. All are on r²SCAN+rVV10's lattice. In the DFT code each final energy had a search for lower electronic states with collinear spins, which doesn't try every magnetic order. There is no spin–orbit, zero-point or thermal term, and no vibrations were calculated. The free atom is in each method's lowest state, which needn't be the real atom's.", "search": "The learned potentials PET-MAD-S v1.6.0 and PET-OMat-S v1.0.0 (with D3) and a third one relaxed 490 random, grown and altered starts, and any that split or came within 4.3 Å of its periodic image was dropped. r²SCAN+rVV10 at 450 eV on a 2×2 k-mesh shifted off Γ began to relax 21 of their low structures, and went on with 4, of which 3 had the full settings. A potential also chose some of the relaxations' steps, but every structure here ends on DFT's own forces (at most 0.06 eV/Å, or 0.08 in the other relaxed methods).", "definitions": "A cluster is heaped if an atom sits on top of others, or stands over 1.2 Å above one and clearly further from the slab, so an upright one counts. Any other is called flat, and can be tilted, puckered or even three-dimensional. Either may be a saddle. One under which a bond of the slab has parted counts apart, as reacted. Reactions, alloying and defects weren't searched for. But for their difference, the energies are of the lower of flat and heaped, and a positive binding is a gain.", "known_errors": "This method missed our own marks against measurements. In r²SCAN+rVV10, dimers' binding on metals had a median error of 47% (0.09 eV; always guessing the measured median gives 34%), too strong in 6 of 14, with the right sign in 10 of 11 changes over 0.1 eV. Lone atoms' binding, nearly all on metals, had a median error of 26% (0.53 eV; always guessing the measured median gives 15%), too strong in 21 of 26, with the right sign in 48 of 62 changes over 0.1 eV. Whether the flat cluster of six is the lower gave the observed wetting in 50 of 59 pairs, and wrongly said 'wets' in 9 and 'does not wet' in 0, while guessing that metals alone are wetted gets 50. No nitride, silica or passivated face was among these. A search of twice the effort from another seed, on 25 random pairs of this sort, ended over 0.1 eV lower for 8 of 129 structures and as much higher for 1 (by at most 1.2 eV, or 11% of that one's binding against free atoms). It found 6 forms that the first hadn't, and missed 3. With a denser mesh (and a metal one layer thicker) or a wider sheet, the binding per atom of 12 clusters of four against free atoms moved by at most 0.09 eV (2%). Heaped less flat moved by at most 0.11 eV (10% of its mean size), but for one case whose new search missed the lowest heap, by 2.0 eV.", "doubts": ["Some of these results are doubtful; see the notes after them."], "energies_eV": {"heaped less flat, for the whole cluster (positive if flat is lower)": {"r²SCAN+rVV10": 0.86, "RPBE": 0.53, "PBEsol": 0.91}, "binding per atom, against lone adatoms": {"r²SCAN+rVV10": 0.52, "RPBE": 0.49, "PBEsol": 0.53}, "binding of the last atom, against a lone adatom": {"r²SCAN+rVV10": 0.37, "RPBE": 0.2, "PBEsol": 0.43}, "binding per atom, against free atoms": {"r²SCAN+rVV10": 2.79, "RPBE": 2.15, "PBEsol": 3.19}, "binding against two clusters, of 4 and 2 atoms": {"r²SCAN+rVV10": -0.23, "RPBE": -0.24, "PBEsol": -0.11}, "binding against two clusters, of 3 and 3 atoms": {"r²SCAN+rVV10": -0.09, "RPBE": -0.12, "PBEsol": 0.09}}, "agreement_on_the_sign": {"heaped less flat, for the whole cluster (positive if flat is lower)": "all 3 methods agree", "binding per atom, against lone adatoms": "all 3 methods agree"}, "structures_in_r²SCAN+rVV10": {"surface_cell_ang": [[11.02, 0.0], [0.0, 11.02]], "flat": {"shape": "planar", "raised_atoms": 0, "distances_between_neighbours_ang": [3.17, 3.17, 3.21, 3.21, 3.42, 3.42], "each_atom's_nearest_in_the_slab_ang": ["C 2.28", "C 2.29", "C 2.29", "C 2.28", "C 2.26", "C 2.26"], "heights_over_the_clean_slab's_highest_atom_but_H_ang": [2.25, 2.35, 2.35, 2.25, 2.2, 2.2], "largest_move_of_a_slab_atom_but_H_ang": 0.08, "bader_charge_e": 0.68, "atoms'_Hirshfeld_moments_muB": [0.0, 0.0, 0.0, 0.0, 0.0, 0.0], "moment_of_the_cell_muB": 0.0, "work_function_eV": 3.5, "binding_within_the_cluster_lifted_off_and_frozen_eV": 6.7, "binding_of_that_frozen_cluster_to_the_slab_eV": 10.04, "distance_to_its_periodic_image_ang": 5.6, "atoms_from_its_middle_ang": ["Bi 0.46 -2.39 -0.02", "Bi -2.18 -0.57 0.08", "Bi 2.18 0.56 0.08", "Bi -0.46 2.39 -0.02", "Bi 4.00 3.16 -0.07", "Bi -4.00 -3.16 -0.07"], "nearest_slab_atoms_ang": ["C -3.82 -2.98 -2.32", "C 3.82 2.98 -2.32", "C 0.43 -2.13 -2.28", "C -0.43 2.13 -2.28", "C -2.12 -0.44 -2.20", "C 2.12 0.44 -2.20", "Ti -5.96 -3.40 -2.37", "Ti 5.97 3.40 -2.37", "Ti 0.85 -4.28 -2.39", "Ti -0.85 4.28 -2.39", "Ti 3.39 5.13 -2.37", "Ti -3.39 -5.13 -2.37", "Ti 1.70 2.61 -2.34", "Ti -1.70 -2.61 -2.34", "Ti -4.28 -0.84 -2.35", "Ti 4.28 0.84 -2.35", "Ti 2.58 -1.72 -2.37", "Ti -2.58 1.72 -2.37", "Ti 0.00 0.00 -2.35"]}, "heaped": {"shape": "three-dimensional", "raised_atoms": 1, "distances_between_neighbours_ang": [2.98, 2.98, 3.03, 3.13, 3.34, 3.36, 3.51], "each_atom's_nearest_in_the_slab_ang": ["C 2.27", "C 2.26", "C 2.37", "C 2.34", "C 2.30", "Ti 3.81"], "heights_over_the_clean_slab's_highest_atom_but_H_ang": [2.28, 2.28, 2.37, 2.27, 2.28, 3.76], "largest_move_of_a_slab_atom_but_H_ang": 0.13, "bader_charge_e": 0.86, "atoms'_Hirshfeld_moments_muB": [0.0, 0.0, 0.0, 0.0, 0.0, 0.0], "moment_of_the_cell_muB": 0.0, "work_function_eV": 3.49, "binding_within_the_cluster_lifted_off_and_frozen_eV": 8.45, "binding_of_that_frozen_cluster_to_the_slab_eV": 7.42, "distance_to_its_periodic_image_ang": 6.0, "atoms_from_its_middle_ang": ["Bi 0.59 3.21 -0.26", "Bi 3.13 1.39 -0.26", "Bi -1.84 0.92 -0.17", "Bi 1.91 -1.73 -0.27", "Bi -3.14 -2.34 -0.26", "Bi -0.66 -1.44 1.22"], "nearest_slab_atoms_ang": ["C 3.07 1.36 -2.52", "C 0.52 3.07 -2.53", "C -2.87 -2.04 -2.53", "C 1.38 -1.20 -2.48", "C -1.19 0.51 -2.41", "Ti 1.81 -3.36 -2.68", "Ti -3.35 0.09 -2.63", "Ti 3.54 -0.78 -2.69", "Ti -1.64 2.68 -2.67", "Ti -5.03 -2.47 -2.68", "Ti -2.45 -4.19 -2.64", "Ti 0.10 5.21 -2.67", "Ti 2.68 3.54 -2.65", "Ti 5.22 1.81 -2.66", "Ti 0.94 0.93 -2.60", "C 3.93 -2.88 -2.55", "C -3.73 2.23 -2.54"]}}, "lone_adatom": {"binding_against_the_free_atom_eV": {"r²SCAN+rVV10": 2.27, "RPBE": 1.66, "PBEsol": 2.65}, "in_r²SCAN+rVV10": {"each_atom's_nearest_in_the_slab_ang": ["C 2.45, C 2.45, Ti 2.74, Ti 2.74"], "heights_over_the_clean_slab's_highest_atom_but_H_ang": [2.07], "largest_move_of_a_slab_atom_but_H_ang": 0.14, "bader_charge_e": 0.27, "atoms'_Hirshfeld_moments_muB": [0.0], "moment_of_the_cell_muB": 0.0, "work_function_eV": 4.18}}, "free_atom's_unpaired_electrons": {"r²SCAN+rVV10": 3.0, "RPBE": 3.0, "PBEsol": 3.0}, "clean_slab_in_r²SCAN+rVV10": {"work_function_eV": 4.5}, "other_runs": "Those of the lone adatom, the clean slab and the other references are in this pair's record of two atoms, and each smaller cluster's in its own.", "notes_on_the_results": {"doubts": ["With 5 and 6 Bi a learned potential gave a lower structure that came too near its periodic image, such as an endless chain, so a larger cell may hold a lower and longer shape."]}, "run_times": ["relaxations with a learned potential, and not DFT, 5 runs (110 atoms): 1 to 26 s each on one shared H100.", "search for a cluster's structures on the learned potential PET-MAD-S v1.6.0 (110 atoms): 525 s on 8 vCPUs (AMD EPYC).", "search for a cluster's structures on the learned potential PET-OMat-S v1.0.0 (110 atoms): 386 s on 8 vCPUs (AMD EPYC).", "r²SCAN+rVV10 points of a first look at a cluster, in the DFT code, 10 runs (110 atoms): 10 to 15 s each on one H100.", "r²SCAN+rVV10 points of a first look at a cluster (first steps chosen on PET-MAD-S v1.6.0, corrected to them), in the DFT code, 4 runs (110 atoms): 18 to 23 s each on one H100.", "r²SCAN+rVV10 points of a first look at a cluster (first steps chosen on PET-OMat-S v1.0.0, corrected to them), in the DFT code, 7 runs (110 atoms): 16 to 33 s each on one H100.", "r²SCAN+rVV10 points that relax a cluster, with the search for lower states (first steps chosen on PET-OMat-S v1.0.0, corrected to them), in the DFT code, 2 runs (110 atoms): 39 to 40 s each on one H100.", "r²SCAN+rVV10 points that relax a cluster, with the search for lower states (first steps chosen on PET-MAD-S v1.6.0, corrected to them), in the DFT code (110 atoms): 42 s on one H100.", "RPBE points that relax a cluster, with the search for lower states (first steps chosen on PET-OMat-S v1.0.0, corrected to them), in the DFT code (110 atoms): 28 s on one H100.", "PBEsol points that relax a cluster, with the search for lower states (first steps chosen on PET-OMat-S v1.0.0, corrected to them), in the DFT code (110 atoms): 30 s on one H100.", "r²SCAN+rVV10 single points of a cluster lifted off its slab, with the search for lower states, in the DFT code, 2 runs (6 atoms): 13 s each on one H100.", "RPBE points that relax a cluster, with the search for lower states (first steps chosen on PET-MAD-S v1.6.0, corrected to them), in the DFT code (110 atoms): 39 s on one H100.", "PBEsol points that relax a cluster, with the search for lower states (first steps chosen on PET-MAD-S v1.6.0, corrected to them), in the DFT code (110 atoms): 43 s on one H100."]}